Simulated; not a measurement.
{"material": "Pm-3m BaMoO₃(100) on C2/m Gd₃BiO₃(100)", "family": "metals on semiconductors and insulators", "design": {"substrate": "Gd3BiO3", "film": "BaMoO3", "fit": 1}, "method": "One abrupt interface between two stoichiometric slabs in vacuum, at 0 K, with the film strained to the substrate. Indices are on the axes of each space group's standard setting. Each crystal was relaxed beforehand in r²SCAN+rVV10 in VASP. The learned potential PET-MAD ranked its faces and endings, and with D3 chose the arrangement, and but for magnetic metals and some other magnets set the film's thinning and inner displacements and each slab's far face, which DFT holds as they are. r²SCAN+rVV10 in our DFT code (PAW, 480 eV, dipole correction) relaxed up to 6 Å on each side of the interface, and the same atoms of each slab alone, for up to three pairs of endings. The values are those of the pair with the highest work of separation less the cost of its two cuts, which is the potential's less what the bare slabs gain in DFT. Band edges are those of the unstrained bulk crystals in HSE06, plus any spin–orbit shift from r²SCAN in VASP, lined up by the atoms' potentials in each slab's middle, and followed to the interface along any field there.", "check_against_measurements": {"summary": "The barriers were compared with published measurements on 249 pairs, whatever face was measured and with a pair's two barriers related by its measured gap, and were 0.45 eV off for electrons and 0.53 for holes (root mean square), with the largest misses on wide gaps. Their differences between two substrates under one metal beat predicting none, though for electrons only narrowly without the gaps of over 5 eV, but those between two metals on one substrate didn't: they were 0.44 eV off against 0.38, though 70% of those measured at 0.2 eV or more had the right sign. The works were compared with those of 62 pairs, mostly from liquid drops on ceramics or glass and then raised by 28% (the median by which the solid metals' calculated surface energies exceed their liquids' measured surface tensions), and were 0.76 J/m² too high on average, most of all on nitrides, SiC and diamond, and their differences were worse than predicting none (1.04 against 0.54 J/m²). The dipole is unchecked. Where two metals' barriers were calculated to differ by 0.65 eV or more, the measured difference was typically a third of that, so a ranking of metals is the calculation's, and may not hold in real contacts. The 25 electron barriers that were calculated at 0.6 eV or less, with 1.5 eV or more for holes, were 0.5 eV too low on average. About a fifth of the library was added after this comparison: most of its magnets, ordered alloys and semimetals, every crystal of over 24 atoms, and those with Pr, Nd or a noble gas. Eleven electron barriers with those metals, seven of them Cr's, were then 0.77 eV off, or 0.43 without Cr on BN, which was 2.2 eV too low. Three more were stopped unfinished.", "properties": {"electron barrier": {"bar": "missed, with an error in a change of substrate of 0.63 eV, against a bar of 0.40 and 1.31 for predicting no change", "least_change_taken_as_resolved": "0.65 eV"}, "hole barrier": {"bar": "missed, with an error in a change of substrate of 0.80 eV, against a bar of 0.40 and 1.71 for predicting no change", "least_change_taken_as_resolved": "0.8 eV"}}, "failed": {"a barrier's change between two metals on one substrate": "an error of 0.44 eV, against a bar of 0.40 and 0.38 for predicting no change", "work of separation": "an error in a change of 1.04 J/m², against a bar of 0.45 and 0.54 for predicting no change"}}, "known_limit": "Against measurements of liquid metals on crystals with a gap, this method's works of separation did worse than predicting no change. They are those of ideal, clean faces, and can be many times the measured ones, above all on diamond, SiC and nitrides. Where our DFT code holds a lanthanide's 4f shell in the core, it uses pslibrary's PAW files with an added f projector. That projector was set by agreement with VASP, so a repeat in VASP isn't wholly independent.", "warnings": ["Spin–orbit coupling may close or invert Gd₃BiO₃'s gap, which these edges don't allow for, so they may be out by a few tenths of an eV.", "The 4f electrons of Gd are held in the core, as for a trivalent atom, by pslibrary's PAW files with an added f projector that was set by agreement with VASP.", "Nothing tests how far the two crystals would react in time, or whether this interface could be grown. Other faces, endings or oxygen contents can give very different values."], "caution": "Some of these results are doubtful; see the notes after them.", "substrate": {"formula": "Gd3BiO3", "space_group": "C2/m", "lattice_lengths_A": [13.196, 3.935, 11.794], "face": "(100)", "cells_in_the_ending": 1, "outer_planes_before_relaxing": "O, Gd₂Bi at 0.7 Å, GdO at 1.1 Å, O at 1.5 Å", "on_the_relaxed_bare_face": "each element's outermost atom lies at a depth of 0.0 Å for O, 0.4 Å for Bi and 0.7 Å for Gd", "hse06_gap_eV": 0.62, "r2scan_rvv10_gap_without_spin_orbit_coupling_eV": 0.48, "spin_orbit_coupling_included": true, "bare_ionisation_energy_eV": 2.56, "bare_electron_affinity_eV": 1.94}, "film": {"formula": "BaMoO3", "space_group": "Pm-3m", "lattice_lengths_A": [4.03, 4.03, 4.03], "face": "(100)", "cells_in_the_ending": 1, "outer_planes_before_relaxing": "MoO₂, BaO at 2.0 Å", "on_the_relaxed_bare_face": "each element's outermost atom lies at a depth of 0.0 Å for O, 0.1 Å for Mo and 2.0 Å for Ba", "note": "The lattice lengths are the unstrained crystal's, and the bare levels the strained film's.", "bare_work_function_eV": 3.11}, "fit": "3 cells of BaMoO₃(100) on 1 of Gd₃BiO₃(100), with [010] along [010], in 46.4 Å² and 101 atoms; the film is strained by −2.4% and −2.4% in the plane and +2.1% along its normal", "values": {"electron_barrier_eV": 0.82, "hole_barrier_eV": -0.2, "work_of_separation_J_per_m2": 1.52, "shortest_distance_across_A": 2.12, "interface_dipole_eV": 0.35}, "standard_errors": {"electron_barrier_eV": 0.2, "hole_barrier_eV": 0.2, "interface_dipole_eV": 0.2}, "definitions": {"electron_barrier_eV": "The substrate's conduction edge less the Fermi level.", "hole_barrier_eV": "The Fermi level less the substrate's valence edge.", "work_of_separation_J_per_m2": "The energy to part the interface into two relaxed slabs, with the film still strained.", "shortest_distance_across_A": "The shortest distance between an atom of the substrate and one of the film.", "interface_dipole_eV": "How far joining raises the film's levels against the substrate's, from where a common vacuum level puts them.", "standard_errors": "Rough allowances for tied endings, a field in a slab, charge in r²SCAN's bands or a semimetal's gap on the k-mesh. They aren't statistical, and leave out the method's own error."}, "search": ["the learned potential PET-MAD, with D3's dispersion, relaxed 32 placings of 2 pairs of endings, and has a work of separation of 1.55 J/m² for this one", "Gd₃BiO₃ ends, before relaxing and in one cell of its face, in O, Gd₂Bi at 0.7 Å, GdO at 1.1 Å, O at 1.5 Å", "BaMoO₃ ends, before relaxing and in one cell of its face, in MoO₂, BaO at 2.0 Å", "the potential has no spin, and was given Y in place of Gd"], "other_endings": ["in the same DFT with BaMoO₃ ending in BaO, MoO₂ at 2.0 Å, which ranks 0.79 J/m² behind: electron barrier 0.86 eV, hole barrier −0.24 eV, dipole −1.00 eV and work of separation 0.72 J/m², with a bare work function of 1.80 eV for BaMoO₃ and O–Gd nearest across (its joined cell's furthest atom, of O, moved 0.46 Å; less sure, for charge in r²SCAN's own bands, a negative barrier and states deep in a bare slab's gap)"], "bonding": "shortest distance across 2.12 Å (Mo–O, the film's atom first); contacts within 1.17 times their covalent radii and 0.7 Å of both atoms' shortest: Mo–O 4.3 per nm² at 2.12–2.36 Å, O–Gd 8.6 per nm² at 2.48–2.77 Å, Mo–Bi 2.2 per nm² at 2.80 Å, Mo–Gd 2.2 per nm² at 2.95 Å", "structure": {"cell_A": [[3.935, 0.0, 0.0], [0.0, 11.794, 0.0], [0.0, 0.0, 48.0]], "symbols": "O Bi Gd Gd Gd O O O O Gd Gd Gd Bi O O Bi Gd Gd Gd O O O O Gd Gd Gd Bi O O Bi Gd Gd Gd O O O O Gd Gd Gd Bi O O Bi Gd Gd Gd O O O O Gd Gd Gd Bi O Ba O Mo O O Ba O Mo O O Ba O Mo O O Ba O Mo O O Ba O Mo O O Ba O Mo O O Ba O Mo O O Ba O Mo O O Ba O Mo O O", "substrate_atoms": 56, "positions_from_the_learned_potential_A": [[3.93, 2.96, 7.33], [1.96, 8.06, 7.54], [3.93, 5.14, 7.95], [3.93, 10.63, 8.01], [1.97, 2.32, 8.14], [1.96, 11.75, 8.29], [1.97, 4.48, 8.66], [3.93, 5.83, 10.05], [3.93, 10.35, 10.21], [3.93, 7.99, 10.36], [1.96, 11.49, 10.7], [1.97, 5.07, 10.84], [0.0, 2.2, 10.82], [1.97, 7.56, 11.43], [1.97, 11.38, 12.89], [3.93, 4.95, 13.55], [1.97, 2.1, 13.57], [1.97, 7.51, 13.66], [0.0, 10.92, 13.93], [3.93, 8.6, 14.02], [0.0, 1.31, 14.36], [1.97, 2.69, 15.76], [1.97, 7.19, 16.1], [1.97, 4.87, 16.19], [3.93, 8.28, 16.46], [3.93, 1.89, 16.55], [1.97, 10.84, 16.57], [0.0, 4.41, 17.23], [3.93, 8.22, 18.69], [1.97, 1.79, 19.35], [0.0, 10.74, 19.36], [0.0, 4.35, 19.45], [1.97, 7.76, 19.73], [1.97, 5.45, 19.82], [1.97, 9.94, 20.15], [3.93, 11.33, 21.56], [0.0, 4.03, 21.89], [0.0, 1.71, 21.98], [1.97, 5.12, 22.25], [1.97, 10.53, 22.35], [0.0, 7.68, 22.36], [1.97, 1.25, 23.02], [1.94, 5.0, 24.39], [3.92, 10.36, 25.14], [1.86, 7.47, 25.15], [2.02, 1.14, 25.34], [3.91, 4.51, 25.36], [0.06, 2.21, 25.7], [3.83, 6.67, 25.78], [1.78, 7.98, 27.29], [2.09, 0.83, 27.9], [1.68, 10.16, 27.97], [0.11, 2.09, 28.22], [3.76, 7.16, 28.0], [2.01, 4.51, 27.73], [3.61, 9.35, 28.53], [0.76, 6.87, 40.63], [2.72, 4.91, 40.67], [2.72, 4.91, 38.61], [0.75, 4.91, 38.63], [2.72, 6.87, 38.63], [0.75, 6.87, 36.55], [2.72, 4.91, 36.54], [2.72, 4.9, 34.51], [0.75, 4.9, 34.51], [2.73, 6.87, 34.52], [0.79, 6.85, 32.42], [2.73, 4.92, 32.48], [2.7, 4.89, 30.38], [0.73, 4.9, 30.45], [2.85, 6.9, 30.29], [0.76, 2.94, 40.63], [2.72, 0.98, 40.67], [2.72, 0.98, 38.61], [0.75, 0.98, 38.63], [2.72, 2.94, 38.63], [0.75, 2.94, 36.55], [2.72, 0.98, 36.54], [2.71, 0.99, 34.5], [0.74, 0.99, 34.49], [2.71, 2.94, 34.49], [0.71, 2.93, 32.4], [2.67, 0.99, 32.39], [2.51, 0.94, 30.31], [0.57, 0.98, 30.26], [2.68, 2.91, 30.34], [0.76, 10.81, 40.63], [2.72, 8.84, 40.67], [2.72, 8.84, 38.61], [0.75, 8.84, 38.63], [2.72, 10.8, 38.63], [0.75, 10.8, 36.55], [2.72, 8.84, 36.54], [2.73, 8.84, 34.52], [0.77, 8.85, 34.53], [2.72, 10.81, 34.5], [0.74, 10.84, 32.45], [2.76, 8.81, 32.53], [2.9, 8.89, 30.48], [0.91, 8.81, 30.6], [2.61, 10.81, 30.39]], "relaxed_positions_A": [[3.93, 2.96, 7.33], [1.96, 8.06, 7.54], [3.93, 5.14, 7.95], [3.93, 10.63, 8.01], [1.97, 2.32, 8.14], [1.96, 11.75, 8.29], [1.97, 4.48, 8.66], [3.93, 5.83, 10.05], [3.93, 10.35, 10.21], [3.93, 7.99, 10.36], [1.96, 11.49, 10.7], [1.97, 5.07, 10.84], [0.0, 2.2, 10.82], [1.97, 7.56, 11.43], [1.97, 11.38, 12.89], [3.93, 4.95, 13.55], [1.97, 2.1, 13.57], [1.97, 7.51, 13.66], [0.0, 10.92, 13.93], [3.93, 8.6, 14.02], [0.0, 1.31, 14.36], [1.97, 2.69, 15.76], [1.97, 7.19, 16.1], [1.97, 4.87, 16.19], [3.93, 8.28, 16.46], [3.93, 1.89, 16.55], [1.97, 10.84, 16.57], [0.0, 4.41, 17.23], [3.93, 8.22, 18.69], [1.97, 1.79, 19.35], [0.0, 10.74, 19.36], [0.0, 4.35, 19.45], [1.97, 7.76, 19.73], [1.97, 5.45, 19.82], [1.97, 9.94, 20.15], [3.93, 11.33, 21.56], [0.0, 4.03, 21.89], [0.0, 1.71, 21.98], [1.97, 5.12, 22.25], [1.97, 10.53, 22.35], [0.0, 7.68, 22.36], [1.97, 1.25, 23.02], [1.95, 4.96, 24.4], [3.9, 10.4, 25.22], [1.87, 7.58, 25.14], [2.03, 1.12, 25.31], [3.91, 4.53, 25.37], [0.06, 2.19, 25.79], [3.84, 6.72, 25.8], [1.79, 8.03, 27.32], [2.13, 0.82, 28.12], [1.67, 10.21, 28.01], [0.14, 2.09, 28.24], [3.78, 7.16, 28.04], [2.01, 4.53, 27.78], [3.58, 9.35, 28.66], [0.74, 6.85, 40.74], [2.71, 4.88, 40.78], [2.71, 4.88, 38.72], [0.74, 4.88, 38.74], [2.71, 6.85, 38.74], [0.74, 6.85, 36.66], [2.71, 4.89, 36.65], [2.71, 4.88, 34.62], [0.74, 4.88, 34.63], [2.72, 6.84, 34.65], [0.79, 6.82, 32.54], [2.71, 4.9, 32.63], [2.68, 4.86, 30.48], [0.72, 4.88, 30.57], [2.83, 6.87, 30.39], [0.74, 2.92, 40.74], [2.71, 0.95, 40.78], [2.71, 0.95, 38.72], [0.74, 0.95, 38.74], [2.71, 2.92, 38.74], [0.74, 2.92, 36.66], [2.71, 0.96, 36.65], [2.69, 0.96, 34.63], [0.72, 0.96, 34.62], [2.69, 2.92, 34.62], [0.69, 2.91, 32.51], [2.65, 0.97, 32.55], [2.5, 0.92, 30.45], [0.55, 0.95, 30.41], [2.67, 2.9, 30.47], [0.74, 10.78, 40.74], [2.71, 8.81, 40.78], [2.71, 8.81, 38.72], [0.74, 8.81, 38.74], [2.71, 10.78, 38.74], [0.74, 10.78, 36.66], [2.71, 8.82, 36.65], [2.73, 8.81, 34.63], [0.76, 8.82, 34.64], [2.71, 10.79, 34.62], [0.74, 10.81, 32.57], [2.76, 8.77, 32.65], [2.91, 8.86, 30.6], [0.91, 8.78, 30.68], [2.6, 10.78, 30.56]], "largest_force_eV_per_A": 0.027}, "notes_on_the_results": {"warnings": ["Alone, the slab of Gd₃BiO₃ has states deep in its gap, as a face that isn't fully reconstructed does. Its bare levels, the dipole and the work may therefore be far from a real surface's, and so may the line-up where the crystals hardly bond.", "The Fermi level has reached r²SCAN's own valence band, whose carriers hold it back, so the barriers are less sure. The edges are read just behind the relaxed atoms.", "A negative barrier's size isn't reliable, since the edges were corrected after the charge had settled, and the k-mesh misses the band's extremum. It means that there is little or no barrier, and that the other is about the gap."]}, "run_times": ["structure search with the learned potential PET-MAD and D3 (101 atoms): 210 s on 16 vCPUs (AMD EPYC).", "r²SCAN+rVV10 potentials and edges of a bulk crystal in our DFT code (14 atoms): 13 s on 16 vCPUs (Intel Xeon).", "HSE06 band edges of a bulk crystal in our DFT code (14 atoms): 165 s on 16 vCPUs (Intel Xeon).", "r²SCAN+rVV10 relaxation of a slab in our DFT code, 5 runs (45 to 101 atoms): 155 to 3,992 s each on 16 vCPUs (Intel Xeon).", "r²SCAN+rVV10 single point of a slab in our DFT code, 5 runs (45 to 101 atoms): 138 to 1,645 s each on 16 vCPUs (AMD EPYC, Intel Xeon)."]}